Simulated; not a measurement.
{"material": "P6₃/mcm Hf₅Al₃N(10-10) on R3m BaTiO₃(11-20)", "family": "metals on semiconductors and insulators", "design": {"substrate": "BaTiO3 R3m", "film": "Hf5Al3N", "fit": 1}, "method": "One abrupt interface between two stoichiometric slabs in vacuum, at 0 K, with the film strained to the substrate. Indices are on the axes of each space group's standard setting. Each crystal was relaxed beforehand in r²SCAN+rVV10 in VASP. The learned potential PET-MAD ranked its faces and endings, and with D3 chose the arrangement, and but for magnetic metals and some other magnets set the film's thinning and inner displacements and each slab's far face, which DFT holds as they are. r²SCAN+rVV10 in our DFT code (PAW, 480 eV, dipole correction) relaxed up to 6 Å on each side of the interface, and the same atoms of each slab alone, for up to three pairs of endings. The values are those of the pair with the highest work of separation less the cost of its two cuts, which is the potential's less what the bare slabs gain in DFT. Band edges are those of the unstrained bulk crystals in HSE06, plus any spin–orbit shift from r²SCAN in VASP, lined up by the atoms' potentials in each slab's middle, and followed to the interface along any field there.", "check_against_measurements": {"summary": "The barriers were compared with published measurements on 249 pairs, whatever face was measured and with a pair's two barriers related by its measured gap, and were 0.45 eV off for electrons and 0.53 for holes (root mean square), with the largest misses on wide gaps. Their differences between two substrates under one metal beat predicting none, though for electrons only narrowly without the gaps of over 5 eV, but those between two metals on one substrate didn't: they were 0.44 eV off against 0.38, though 70% of those measured at 0.2 eV or more had the right sign. The works were compared with those of 62 pairs, mostly from liquid drops on ceramics or glass and then raised by 28% (the median by which the solid metals' calculated surface energies exceed their liquids' measured surface tensions), and were 0.76 J/m² too high on average, most of all on nitrides, SiC and diamond, and their differences were worse than predicting none (1.04 against 0.54 J/m²). The dipole is unchecked. Where two metals' barriers were calculated to differ by 0.65 eV or more, the measured difference was typically a third of that, so a ranking of metals is the calculation's, and may not hold in real contacts. The 25 electron barriers that were calculated at 0.6 eV or less, with 1.5 eV or more for holes, were 0.5 eV too low on average. About a fifth of the library was added after this comparison: most of its magnets, ordered alloys and semimetals, every crystal of over 24 atoms, and those with Pr, Nd or a noble gas. Eleven electron barriers with those metals, seven of them Cr's, were then 0.77 eV off, or 0.43 without Cr on BN, which was 2.2 eV too low. Three more were stopped unfinished.", "properties": {"electron barrier": {"bar": "missed, with an error in a change of substrate of 0.63 eV, against a bar of 0.40 and 1.31 for predicting no change", "least_change_taken_as_resolved": "0.65 eV"}, "hole barrier": {"bar": "missed, with an error in a change of substrate of 0.80 eV, against a bar of 0.40 and 1.71 for predicting no change", "least_change_taken_as_resolved": "0.8 eV"}}, "failed": {"a barrier's change between two metals on one substrate": "an error of 0.44 eV, against a bar of 0.40 and 0.38 for predicting no change", "work of separation": "an error in a change of 1.04 J/m², against a bar of 0.45 and 0.54 for predicting no change"}}, "known_limit": "Against measurements of liquid metals on crystals with a gap, this method's works of separation did worse than predicting no change. They are those of ideal, clean faces, and can be many times the measured ones, above all on diamond, SiC and nitrides.", "warnings": ["Nothing tests how far the two crystals would react in time, or whether this interface could be grown. Other faces, endings or oxygen contents can give very different values."], "caution": "Some of these results are doubtful; see the notes after them.", "substrate": {"formula": "BaTiO3", "space_group": "R3m", "lattice_lengths_A": [5.654, 5.654, 6.944], "face": "(11-20)", "cells_in_the_ending": 1, "outer_planes_before_relaxing": "O, BaTiO at 1.4 Å, O₂ at 2.8 Å (the cut goes through a plane of O₂, and leaves it partly filled, with O)", "on_the_relaxed_bare_face": "each element's outermost atom lies at a depth of 0.0 Å for O, 1.0 Å for Ba and 1.2 Å for Ti", "hse06_gap_eV": 3.67, "r2scan_rvv10_gap_without_spin_orbit_coupling_eV": 2.6, "spin_orbit_coupling_included": true, "bare_ionisation_energy_eV": 7.01, "bare_electron_affinity_eV": 3.35}, "film": {"formula": "Hf5Al3N", "space_group": "P6_3/mcm", "lattice_lengths_A": [8.031, 8.031, 5.629], "face": "(10-10)", "cells_in_the_ending": 1, "outer_planes_before_relaxing": "Al₂, Hf₂ at 0.5 Å, Hf₂ at 1.2 Å, Hf₂Al₂N₂ at 2.8 Å", "on_the_relaxed_bare_face": "each element's outermost atom lies at a depth of 0.0 Å for Al, 0.5 Å for Hf and 2.9 Å for N", "note": "The lattice lengths are the unstrained crystal's, and the bare levels the strained film's.", "bare_work_function_eV": 4.69}, "fit": "1 cell of Hf₅Al₃N(10-10) on 2 of BaTiO₃(11-20), with [0001] along [1-102], in 45.3 Å² and 106 atoms; the film is strained by +0.7% and −0.4% in the plane and +0.0% along its normal", "values": {"electron_barrier_eV": 0.24, "hole_barrier_eV": 3.43, "work_of_separation_J_per_m2": 1.9, "shortest_distance_across_A": 1.88, "interface_dipole_eV": 1.11}, "standard_errors": {"electron_barrier_eV": 0.2, "hole_barrier_eV": 0.2, "interface_dipole_eV": 0.2}, "definitions": {"electron_barrier_eV": "The substrate's conduction edge less the Fermi level.", "hole_barrier_eV": "The Fermi level less the substrate's valence edge.", "work_of_separation_J_per_m2": "The energy to part the interface into two relaxed slabs, with the film still strained.", "shortest_distance_across_A": "The shortest distance between an atom of the substrate and one of the film.", "interface_dipole_eV": "How far joining raises the film's levels against the substrate's, from where a common vacuum level puts them.", "standard_errors": "Rough allowances for tied endings, a field in a slab, charge in r²SCAN's bands or a semimetal's gap on the k-mesh. They aren't statistical, and leave out the method's own error."}, "search": ["the learned potential PET-MAD, with D3's dispersion, relaxed 32 placings, and has a work of separation of 2.23 J/m² for this one", "BaTiO₃ ends, before relaxing and in one cell of its face, in O, BaTiO at 1.4 Å, O₂ at 2.8 Å (the cut goes through a plane of O₂, and leaves it partly filled, with O)", "Hf₅Al₃N ends, before relaxing and in one cell of its face, in Al₂, Hf₂ at 0.5 Å, Hf₂ at 1.2 Å, Hf₂Al₂N₂ at 2.8 Å"], "other_endings": [], "bonding": "shortest distance across 1.88 Å (Al–O, the film's atom first); contacts within 1.17 times their covalent radii and 0.7 Å of both atoms' shortest: Al–O 4.4 per nm² at 1.88–1.93 Å, Hf–O 13.2 per nm² at 2.11–2.42 Å, Al–Ti 2.2 per nm² at 2.95 Å, Al–Ba 2.2 per nm² at 3.37 Å, Hf–Ba 2.2 per nm² at 4.00 Å", "structure": {"cell_A": [[0.015, 5.664, 0.0], [-8.003, 0.0, 0.0], [0.0, 0.0, 48.0]], "symbols": "O Ba Ti O O O Ba Ti O O O Ba Ti O O O Ba Ti O O O Ba Ti O O O Ba Ti O O O Ba Ti O O O Ba Ti O O O Ba Ti O O O Ba Ti O O O Ba Ti O O O Ba Ti O O O Ba Ti O O O Ba Ti O O Al Al Hf Hf Hf Hf Hf Hf Al Al N N Hf Hf Hf Hf Al Al Al Al Hf Hf Hf Hf Hf Hf Al Al N N Hf Hf Hf Hf Al Al", "substrate_atoms": 70, "positions_from_the_learned_potential_A": [[-2.03, 4.23, 7.39], [-0.0, 5.64, 8.42], [-2.0, 3.03, 8.65], [-0.04, 2.67, 8.57], [-2.03, 4.16, 10.06], [-2.04, 1.24, 9.91], [0.0, 2.82, 11.42], [-1.94, 0.08, 11.36], [-0.06, 5.61, 11.37], [-2.04, 1.34, 12.78], [-2.03, 4.17, 12.82], [0.01, 5.66, 14.22], [-1.95, 2.89, 14.22], [-0.06, 2.77, 14.22], [-2.03, 4.17, 15.61], [-2.04, 1.34, 15.65], [0.0, 2.83, 17.04], [-1.96, 0.05, 17.04], [-0.05, 5.6, 17.04], [-2.04, 1.34, 18.44], [-2.03, 4.17, 18.47], [0.01, 5.66, 19.87], [-1.95, 2.89, 19.87], [-0.06, 2.77, 19.87], [-2.01, 4.2, 21.34], [-2.01, 1.37, 21.38], [-0.03, 2.8, 22.68], [-1.99, 5.63, 22.67], [-0.01, 5.62, 22.74], [-1.98, 1.4, 24.29], [-2.0, 4.22, 24.32], [-7.94, 5.66, 25.54], [-2.09, 2.73, 25.56], [-7.95, 2.9, 25.77], [-3.28, 4.25, 27.69], [-6.03, 4.23, 7.39], [-4.01, 5.64, 8.42], [-6.0, 3.03, 8.65], [-4.04, 2.67, 8.57], [-6.03, 4.16, 10.06], [-6.05, 1.24, 9.91], [-4.0, 2.82, 11.42], [-5.95, 0.08, 11.36], [-4.06, 5.61, 11.37], [-6.04, 1.34, 12.78], [-6.03, 4.17, 12.82], [-3.99, 5.66, 14.22], [-5.96, 2.89, 14.22], [-4.06, 2.77, 14.22], [-6.03, 4.17, 15.61], [-6.04, 1.34, 15.65], [-4.0, 2.83, 17.04], [-5.96, 0.05, 17.04], [-4.05, 5.6, 17.04], [-6.04, 1.34, 18.44], [-6.03, 4.17, 18.47], [-3.99, 5.66, 19.87], [-5.96, 2.89, 19.87], [-4.06, 2.77, 19.87], [-6.02, 4.21, 21.3], [-6.03, 1.39, 21.34], [-4.0, 2.79, 22.64], [-6.03, 5.64, 22.62], [-3.99, 5.64, 22.72], [-6.06, 1.35, 24.19], [-6.0, 4.22, 24.12], [-4.02, 5.58, 25.36], [-6.0, 2.8, 25.34], [-4.08, 2.67, 25.68], [-5.95, 4.16, 27.0], [-3.28, 4.0, 40.61], [-6.4, 1.05, 40.61], [-0.83, 5.35, 39.92], [-0.84, 2.52, 40.12], [-3.93, 1.12, 39.23], [-5.75, 3.93, 39.22], [-3.03, 3.96, 37.71], [-6.65, 1.08, 37.71], [-0.07, 3.81, 37.7], [-1.61, 1.22, 37.7], [-4.83, 5.35, 37.69], [-4.84, 2.52, 37.69], [-5.74, 3.93, 36.12], [-3.94, 1.12, 36.12], [-0.83, 5.35, 35.46], [-0.84, 2.52, 35.32], [-6.46, 1.06, 34.89], [-3.22, 3.99, 34.89], [-7.23, 3.98, 33.56], [-2.45, 1.05, 33.56], [-4.84, 5.35, 32.99], [-4.83, 2.52, 33.13], [-7.91, 1.12, 32.37], [-1.75, 3.91, 32.31], [-7.03, 3.94, 30.75], [-2.66, 1.1, 30.74], [-4.11, 3.77, 30.73], [-5.56, 1.3, 30.71], [-0.82, 5.31, 30.81], [-0.83, 2.51, 30.79], [-1.79, 3.97, 29.15], [-7.93, 1.04, 29.38], [-4.97, 5.32, 28.53], [-4.56, 2.54, 27.96], [-2.26, 1.07, 27.97], [-7.48, 3.14, 27.61]], "relaxed_positions_A": [[-2.03, 4.23, 7.39], [-0.0, 5.64, 8.42], [-2.0, 3.03, 8.65], [-0.04, 2.67, 8.57], [-2.03, 4.16, 10.06], [-2.04, 1.24, 9.91], [0.0, 2.82, 11.42], [-1.94, 0.08, 11.36], [-0.06, 5.61, 11.37], [-2.04, 1.34, 12.78], [-2.03, 4.17, 12.82], [0.01, 5.66, 14.22], [-1.95, 2.89, 14.22], [-0.06, 2.77, 14.22], [-2.03, 4.17, 15.61], [-2.04, 1.34, 15.65], [0.0, 2.83, 17.04], [-1.96, 0.05, 17.04], [-0.05, 5.6, 17.04], [-2.04, 1.34, 18.44], [-2.03, 4.17, 18.47], [0.01, 5.66, 19.87], [-1.95, 2.89, 19.87], [-0.06, 2.77, 19.87], [-2.01, 4.21, 21.33], [-2.02, 1.38, 21.37], [-0.04, 2.82, 22.67], [-2.0, 5.66, 22.66], [-0.02, 5.61, 22.75], [-1.98, 1.42, 24.29], [-2.01, 4.2, 24.34], [-7.95, 5.68, 25.5], [-2.11, 2.73, 25.58], [-7.96, 2.92, 25.86], [-3.23, 4.2, 27.67], [-6.03, 4.23, 7.39], [-4.01, 5.64, 8.42], [-6.0, 3.03, 8.65], [-4.04, 2.67, 8.57], [-6.03, 4.16, 10.06], [-6.05, 1.24, 9.91], [-4.0, 2.82, 11.42], [-5.95, 0.08, 11.36], [-4.06, 5.61, 11.37], [-6.04, 1.34, 12.78], [-6.03, 4.17, 12.82], [-3.99, 5.66, 14.22], [-5.96, 2.89, 14.22], [-4.06, 2.77, 14.22], [-6.03, 4.17, 15.61], [-6.04, 1.34, 15.65], [-4.0, 2.83, 17.04], [-5.96, 0.05, 17.04], [-4.05, 5.6, 17.04], [-6.04, 1.34, 18.44], [-6.03, 4.17, 18.47], [-3.99, 5.66, 19.87], [-5.96, 2.89, 19.87], [-4.06, 2.77, 19.87], [-6.02, 4.22, 21.3], [-6.04, 1.39, 21.35], [-3.99, 2.81, 22.64], [-6.03, 5.66, 22.61], [-4.0, 5.64, 22.72], [-6.08, 1.38, 24.19], [-6.0, 4.21, 24.13], [-4.02, 5.57, 25.37], [-6.0, 2.82, 25.36], [-4.08, 2.67, 25.68], [-5.92, 4.1, 27.05], [-3.26, 3.96, 40.64], [-6.37, 1.02, 40.64], [-0.8, 5.31, 39.95], [-0.82, 2.48, 40.15], [-3.9, 1.08, 39.26], [-5.73, 3.89, 39.26], [-3.01, 3.92, 37.75], [-6.63, 1.04, 37.75], [-0.05, 3.77, 37.73], [-1.58, 1.19, 37.73], [-4.81, 5.31, 37.72], [-4.82, 2.48, 37.72], [-5.72, 3.89, 36.15], [-3.91, 1.08, 36.15], [-0.8, 5.31, 35.5], [-0.82, 2.48, 35.35], [-6.43, 1.02, 34.92], [-3.2, 3.95, 34.92], [-7.2, 3.94, 33.59], [-2.43, 1.01, 33.59], [-4.81, 5.31, 33.02], [-4.81, 2.48, 33.17], [-7.88, 1.08, 32.4], [-1.72, 3.88, 32.35], [-7.01, 3.91, 30.77], [-2.63, 1.08, 30.77], [-4.1, 3.7, 30.77], [-5.52, 1.27, 30.74], [-0.81, 5.29, 30.83], [-0.81, 2.48, 30.78], [-1.78, 3.96, 29.19], [-7.91, 1.01, 29.37], [-4.91, 5.26, 28.58], [-4.56, 2.49, 28.04], [-2.24, 1.04, 27.98], [-7.45, 3.24, 27.7]], "largest_force_eV_per_A": 0.048}, "notes_on_the_results": {"warnings": ["BaTiO₃'s bare levels, and so the dipole, are those of its partly filled plane, and may be far from a real surface's. So may the line-up, where the crystals hardly bond.", "The Fermi level has reached r²SCAN's own conduction band, whose carriers hold it back, so the barriers are less sure. The edges are read just behind the relaxed atoms.", "The joined cell has rearranged, moving an atom of O in BaTiO₃ by 1.4 Å, and another search could end elsewhere.", "The crystals have begun to react or mix, and the values include that. These atoms have lost at least half of their shortest bonds to their own crystal, and are bonded to the other: 1 O of BaTiO₃ (from Ti to Hf)."]}, "run_times": ["structure search with the learned potential PET-MAD and D3 (106 atoms): 337 s on 16 vCPUs (AMD EPYC).", "r²SCAN+rVV10 potentials and edges of a bulk crystal in our DFT code (5 atoms): 8 s on 16 vCPUs (Intel Xeon).", "HSE06 band edges of a bulk crystal in our DFT code (5 atoms): 6 s on 16 vCPUs (AMD EPYC).", "r²SCAN+rVV10 relaxation of a slab in our DFT code, 3 runs (36 to 106 atoms): 73 to 474 s each on 16 vCPUs (Intel Xeon).", "r²SCAN+rVV10 single point of a slab in our DFT code, 3 runs (36 to 106 atoms): 48 to 225 s each on 16 vCPUs (Intel Xeon)."]}